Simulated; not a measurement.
{"material": "Pm-3m HoTl(100) on Pa-3 FeS₂(100)", "family": "metals on semiconductors and insulators", "design": {"substrate": "FeS2", "film": "HoTl", "fit": 1}, "method": "One abrupt interface between two stoichiometric slabs in vacuum, at 0 K, with the film strained to the substrate. Indices are on the axes of each space group's standard setting. Each crystal was relaxed beforehand in r²SCAN+rVV10 in VASP. The learned potential PET-MAD ranked its faces and endings, and with D3 chose the arrangement, and but for magnetic metals and some other magnets set the film's thinning and inner displacements and each slab's far face, which DFT holds as they are. r²SCAN+rVV10 in our DFT code (PAW, 480 eV, dipole correction) relaxed up to 6 Å on each side of the interface, and the same atoms of each slab alone, for up to three pairs of endings. The values are those of the pair with the highest work of separation less the cost of its two cuts, which is the potential's less what the bare slabs gain in DFT. Band edges are those of the unstrained bulk crystals in HSE06, plus any spin–orbit shift from r²SCAN in VASP, lined up by the atoms' potentials in each slab's middle, and followed to the interface along any field there.", "check_against_measurements": {"summary": "The barriers were compared with published measurements on 249 pairs, whatever face was measured and with a pair's two barriers related by its measured gap, and were 0.45 eV off for electrons and 0.53 for holes (root mean square), with the largest misses on wide gaps. Their differences between two substrates under one metal beat predicting none, though for electrons only narrowly without the gaps of over 5 eV, but those between two metals on one substrate didn't: they were 0.44 eV off against 0.38, though 70% of those measured at 0.2 eV or more had the right sign. The works were compared with those of 62 pairs, mostly from liquid drops on ceramics or glass and then raised by 28% (the median by which the solid metals' calculated surface energies exceed their liquids' measured surface tensions), and were 0.76 J/m² too high on average, most of all on nitrides, SiC and diamond, and their differences were worse than predicting none (1.04 against 0.54 J/m²). The dipole is unchecked. Where two metals' barriers were calculated to differ by 0.65 eV or more, the measured difference was typically a third of that, so a ranking of metals is the calculation's, and may not hold in real contacts. The 25 electron barriers that were calculated at 0.6 eV or less, with 1.5 eV or more for holes, were 0.5 eV too low on average. About a fifth of the library was added after this comparison: most of its magnets, ordered alloys and semimetals, every crystal of over 24 atoms, and those with Pr, Nd or a noble gas. Eleven electron barriers with those metals, seven of them Cr's, were then 0.77 eV off, or 0.43 without Cr on BN, which was 2.2 eV too low. Three more were stopped unfinished.", "properties": {"electron barrier": {"bar": "missed, with an error in a change of substrate of 0.63 eV, against a bar of 0.40 and 1.31 for predicting no change", "least_change_taken_as_resolved": "0.65 eV"}, "hole barrier": {"bar": "missed, with an error in a change of substrate of 0.80 eV, against a bar of 0.40 and 1.71 for predicting no change", "least_change_taken_as_resolved": "0.8 eV"}}, "failed": {"a barrier's change between two metals on one substrate": "an error of 0.44 eV, against a bar of 0.40 and 0.38 for predicting no change", "work of separation": "an error in a change of 1.04 J/m², against a bar of 0.45 and 0.54 for predicting no change"}}, "known_limit": "Against measurements of liquid metals on crystals with a gap, this method's works of separation did worse than predicting no change. They are those of ideal, clean faces, and can be many times the measured ones, above all on diamond, SiC and nitrides. Where our DFT code holds a lanthanide's 4f shell in the core, it uses pslibrary's PAW files with an added f projector. That projector was set by agreement with VASP, so a repeat in VASP isn't wholly independent.", "warnings": ["The 4f electrons of Ho are held in the core, as for a trivalent atom, by pslibrary's PAW files with an added f projector that was set by agreement with VASP.", "Nothing tests how far the two crystals would react in time, or whether this interface could be grown. Other faces, endings or oxygen contents can give very different values."], "substrate": {"formula": "FeS2", "space_group": "Pa-3", "lattice_lengths_A": [5.389, 5.389, 5.389], "face": "(100)", "cells_in_the_ending": 1, "outer_planes_before_relaxing": "S₂, Fe₂ at 0.6 Å, S₂ at 1.2 Å, S₂ at 2.7 Å", "on_the_relaxed_bare_face": "each element's outermost atom lies at a depth of 0.0 Å for S and 0.7 Å for Fe", "hse06_gap_eV": 2.24, "r2scan_rvv10_gap_without_spin_orbit_coupling_eV": 0.92, "spin_orbit_coupling_included": false, "bare_ionisation_energy_eV": 6.45, "bare_electron_affinity_eV": 4.21}, "film": {"formula": "HoTl", "space_group": "Pm-3m", "lattice_lengths_A": [3.731, 3.731, 3.731], "face": "(100)", "cells_in_the_ending": 1, "outer_planes_before_relaxing": "Ho, Tl at 1.9 Å", "on_the_relaxed_bare_face": "each element's outermost atom lies at a depth of 0.0 Å for Ho and 1.6 Å for Tl", "note": "The lattice lengths are the unstrained crystal's, and the bare levels the strained film's.", "bare_work_function_eV": 3.45}, "fit": "2 cells of HoTl(100) on 1 of FeS₂(100), with [01-1] along [010], in 29.0 Å² and 70 atoms; the film is strained by +2.1% and +2.1% in the plane and −3.7% along its normal", "values": {"electron_barrier_eV": 0.53, "hole_barrier_eV": 1.7, "work_of_separation_J_per_m2": 3.04, "shortest_distance_across_A": 2.53, "interface_dipole_eV": -1.29}, "standard_errors": {}, "definitions": {"electron_barrier_eV": "The substrate's conduction edge less the Fermi level.", "hole_barrier_eV": "The Fermi level less the substrate's valence edge.", "work_of_separation_J_per_m2": "The energy to part the interface into two relaxed slabs, with the film still strained.", "shortest_distance_across_A": "The shortest distance between an atom of the substrate and one of the film.", "interface_dipole_eV": "How far joining raises the film's levels against the substrate's, from where a common vacuum level puts them."}, "search": ["the learned potential PET-MAD, with D3's dispersion, relaxed 32 placings of 2 pairs of endings, and has a work of separation of 3.04 J/m² for this one", "FeS₂ ends, before relaxing and in one cell of its face, in S₂, Fe₂ at 0.6 Å, S₂ at 1.2 Å, S₂ at 2.7 Å", "HoTl ends, before relaxing and in one cell of its face, in Ho, Tl at 1.9 Å", "the potential has no spin, and was given Y in place of Ho"], "other_endings": [], "bonding": "shortest distance across 2.53 Å (Ho–S, the film's atom first); contacts within 1.17 times their covalent radii and 0.7 Å of both atoms' shortest: Ho–S 17.2 per nm² at 2.53–2.86 Å, Ho–Fe 6.9 per nm² at 2.78–2.93 Å", "structure": {"cell_A": [[5.389, 0.0, 0.0], [0.0, 5.389, 0.0], [0.0, 0.0, 50.4]], "symbols": "S S Fe Fe S S S S Fe Fe S S S S Fe Fe S S S S Fe Fe S S S S Fe Fe S S S S Fe Fe S S S S Fe Fe S S S S Fe Fe S S S S Fe Fe S S Tl Ho Tl Ho Tl Ho Tl Ho Tl Ho Tl Ho Tl Ho Tl Ho", "substrate_atoms": 54, "positions_from_the_learned_potential_A": [[3.34, 4.75, 6.53], [4.74, 2.06, 6.53], [5.34, 0.07, 7.25], [2.74, 2.76, 7.25], [2.06, 0.66, 7.67], [0.63, 3.36, 7.67], [3.32, 3.32, 9.2], [4.77, 0.63, 9.2], [5.38, 2.69, 9.81], [2.7, 5.38, 9.81], [2.07, 2.06, 10.43], [0.63, 4.76, 10.43], [3.31, 4.77, 11.87], [4.77, 2.08, 11.87], [0.0, 0.0, 12.49], [2.69, 2.69, 12.49], [2.08, 0.62, 13.11], [0.62, 3.31, 13.11], [3.31, 3.31, 14.57], [4.77, 0.62, 14.57], [0.0, 2.69, 15.19], [2.69, 0.0, 15.19], [2.08, 2.08, 15.8], [0.62, 4.77, 15.8], [3.31, 4.77, 17.26], [4.77, 2.08, 17.26], [0.0, 0.0, 17.88], [2.69, 2.69, 17.88], [2.08, 0.62, 18.5], [0.62, 3.31, 18.5], [3.31, 3.31, 19.96], [4.77, 0.62, 19.96], [0.0, 2.69, 20.57], [2.69, 0.0, 20.57], [2.08, 2.08, 21.19], [0.62, 4.77, 21.19], [3.31, 4.77, 22.65], [4.77, 2.08, 22.65], [0.0, 0.0, 23.27], [2.69, 2.69, 23.27], [2.08, 0.62, 23.89], [0.62, 3.31, 23.89], [3.31, 3.32, 25.34], [4.77, 0.62, 25.33], [5.39, 2.7, 25.95], [2.69, 0.01, 25.96], [2.06, 2.07, 26.55], [0.63, 4.77, 26.56], [3.37, 4.75, 28.1], [4.69, 2.03, 28.04], [0.04, 0.01, 28.6], [2.66, 2.71, 28.59], [2.03, 0.75, 29.31], [0.66, 3.41, 29.19], [1.55, 1.76, 43.87], [1.55, 4.46, 42.2], [1.55, 1.77, 40.39], [1.55, 4.46, 38.51], [1.55, 1.77, 36.71], [1.54, 4.46, 34.93], [1.54, 1.77, 33.02], [1.56, 4.45, 31.34], [4.24, 4.45, 43.87], [4.24, 1.76, 42.2], [4.25, 4.46, 40.39], [4.24, 1.77, 38.51], [4.24, 4.46, 36.71], [4.23, 1.75, 34.78], [4.25, 4.44, 32.93], [4.25, 1.71, 30.74]], "relaxed_positions_A": [[3.34, 4.75, 6.53], [4.74, 2.06, 6.53], [5.34, 0.07, 7.25], [2.74, 2.76, 7.25], [2.06, 0.66, 7.67], [0.63, 3.36, 7.67], [3.32, 3.32, 9.2], [4.77, 0.63, 9.2], [5.38, 2.69, 9.81], [2.7, 5.38, 9.81], [2.07, 2.06, 10.43], [0.63, 4.76, 10.43], [3.31, 4.77, 11.87], [4.77, 2.08, 11.87], [0.0, 0.0, 12.49], [2.69, 2.69, 12.49], [2.08, 0.62, 13.11], [0.62, 3.31, 13.11], [3.31, 3.31, 14.57], [4.77, 0.62, 14.57], [0.0, 2.69, 15.19], [2.69, 0.0, 15.19], [2.08, 2.08, 15.8], [0.62, 4.77, 15.8], [3.31, 4.77, 17.26], [4.77, 2.08, 17.26], [0.0, 0.0, 17.88], [2.69, 2.69, 17.88], [2.08, 0.62, 18.5], [0.62, 3.31, 18.5], [3.31, 3.31, 19.96], [4.77, 0.62, 19.96], [0.0, 2.69, 20.57], [2.69, 0.0, 20.57], [2.08, 2.08, 21.19], [0.62, 4.77, 21.19], [3.31, 4.77, 22.65], [4.77, 2.08, 22.65], [0.0, 0.0, 23.27], [2.69, 2.69, 23.27], [2.08, 0.62, 23.89], [0.62, 3.31, 23.89], [3.31, 3.31, 25.34], [4.77, 0.61, 25.34], [5.38, 2.68, 25.96], [2.7, -0.01, 25.97], [2.06, 2.06, 26.56], [0.63, 4.77, 26.58], [3.36, 4.74, 28.08], [4.66, 2.0, 28.01], [0.01, -0.01, 28.66], [2.67, 2.71, 28.62], [2.0, 0.76, 29.34], [0.73, 3.41, 29.27], [1.58, 1.81, 43.76], [1.58, 4.51, 42.09], [1.58, 1.82, 40.28], [1.58, 4.51, 38.4], [1.58, 1.82, 36.6], [1.58, 4.52, 34.87], [1.57, 1.83, 33.02], [1.58, 4.52, 31.38], [4.28, 4.51, 43.76], [4.27, 1.82, 42.09], [4.28, 4.52, 40.28], [4.27, 1.82, 38.4], [4.27, 4.51, 36.6], [4.27, 1.82, 34.71], [4.28, 4.52, 32.95], [4.31, 1.8, 30.68]], "largest_force_eV_per_A": 0.027}, "run_times": ["structure search with the learned potential PET-MAD and D3 (70 atoms): 160 s on 16 vCPUs (AMD EPYC).", "r²SCAN+rVV10 potentials and edges of a bulk crystal in our DFT code (12 atoms): 13 s on 16 vCPUs (AMD EPYC).", "HSE06 band edges of a bulk crystal in our DFT code (12 atoms): 9 s on 16 vCPUs (AMD EPYC).", "r²SCAN+rVV10 relaxation of a slab in our DFT code, 2 runs (54 to 70 atoms): 65 to 181 s each on 16 vCPUs (AMD EPYC, Intel Xeon).", "r²SCAN+rVV10 single point of a slab in our DFT code, 2 runs (54 to 70 atoms): 55 to 149 s each on 16 vCPUs (AMD EPYC).", "r²SCAN+rVV10 relaxation of a slab in our DFT code (16 atoms): 102 s on 16 vCPUs (AMD EPYC).", "r²SCAN+rVV10 single point of a slab in our DFT code (16 atoms): 59 s on 16 vCPUs (AMD EPYC)."]}